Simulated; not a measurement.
{"property": "energy of slip along a plane", "host": "Cd", "host_structure": "hcp", "slip": "slip by 1/3[-1 2 -1 0] on (1 0 -1 1)", "series": ["The slip by 1/3[-1 2 -1 0] on (1 0 -1 1) in hcp crystals", "Slip in hcp Cd"], "definition": "It's the generalised stacking-fault energy: the excess over the perfect crystal, for each unit of area, as the crystal above a plane slips on that below. Its highest value is the unstable fault energy, and isn't a dislocation's Peierls barrier. On the straight path the atoms and the cell relax only along the normal. Its second half mirrors its first. On the free path they also relax sideways, at right angles to the vector. No atom relaxes along the vector, and the plane keeps its smallest cell, so a lower route may exist.", "method": "r²SCAN, with plane waves and PAW, in a leaning periodic cell of 18 atoms with no vacuum, and one slip plane in its 21 Å. The learned potential PET-MAD mapped 121 shifts, up to 1.0 Å to either side of the straight path. Its lowest route gave the free path's starts. The plane waves faded out smoothly about a cutoff of 390 eV, with Gaussian smearing of 0.2 eV, and energies are taken to zero width. It was relaxed on 11×5×2 (generalised) k-points, and its energy is on 19×9×2 (generalised). The DFT code's search for lower electronic states ran on each final structure, and included magnetic ones. PBEsol, RPBE and LDA repeated the highest points as single points on r²SCAN's structures, at 300, 300 and 300 eV. The structures were scaled by 0.988 for PBEsol, 1.035 for RPBE and 0.973 for LDA, which brings the pure host to that functional's own volume. There is no spin–orbit coupling, and no vibration or temperature. Neighbours are listed out to 3.61 Å, or to 1.22 times the nearest one's distance if that is more.", "known_errors": "The energy of slip hasn't been checked against measurements. Cells half as long again moved six curves' tops by 0.3% on average. A search on a wider grid, with about four times the points, found no lower unbroken path for any of 20 curves drawn at random.", "geometry_r2SCAN": {"vector_in_the_printed_cells_ang": [-2.962, 0.0, 0.0], "its_length_ang": 2.962, "gap_between_the_atomic_planes_ang": 1.956}, "straight_path": {"highest_energy_mJ_per_m2": {"r2SCAN": 314, "PBEsol": 332, "RPBE": 162, "LDA": 359}, "its_share_of_the_vector": 0.5, "steepest_slope_r2SCAN_GPa": 3.56, "curve_r2SCAN": {"share_of_the_vector": [0.1, 0.2, 0.3, 0.4, 0.5], "energy_mJ_per_m2": [46.3, 146, 238, 291, 314], "restoring_stress_GPa": [2.81, 3.43, 2.41, 1.14, 0.0], "expansion_along_the_normal_ang": [0.04, 0.12, 0.2], "shortest_distance_across_the_plane_ang": ["Cd–Cd 2.86", "Cd–Cd 2.82", "Cd–Cd 2.82", "Cd–Cd 2.81", "Cd–Cd 2.81"]}, "at_the_highest_point_r2SCAN": {"on_the_coarser_mesh_mJ_per_m2": 276, "nearest_inequivalent_atoms": [{"element": "Cd", "height_ang": -3.83, "neighbours_ang": "2 Cd at 2.962, 2 Cd at 2.970, 2 Cd at 2.978, 1 Cd at 3.325, 3 Cd at 3.369, 2 Cd at 3.386", "bader_charge_e": 0.0}, {"element": "Cd", "height_ang": -3.48, "neighbours_ang": "4 Cd at 2.947, 2 Cd at 2.962, 1 Cd at 3.351, 3 Cd at 3.369, 2 Cd at 3.408", "bader_charge_e": -0.01}, {"element": "Cd", "height_ang": -1.46, "neighbours_ang": "1 Cd at 2.812, 2 Cd at 2.962, 2 Cd at 2.978, 3 Cd at 3.365, 2 Cd at 3.408", "bader_charge_e": 0.02}, {"element": "Cd", "height_ang": -1.15, "neighbours_ang": "1 Cd at 2.812, 2 Cd at 2.945, 2 Cd at 2.962, 1 Cd at 3.266, 1 Cd at 3.325, 3 Cd at 3.365", "bader_charge_e": -0.02}], "cell_ang": [[2.962, 0.0, 0.0], [1.481, 6.356, 0.0], [-1.481, 2.959, 21.352]], "atoms_ang": ["Cd 1.481 3.055 0.893", "Cd 1.481 6.406 1.283", "Cd 2.962 4.090 3.238", "Cd 1.481 1.085 3.617", "Cd 1.481 5.126 5.595", "Cd 0.000 2.120 5.948", "Cd 2.962 6.161 7.963", "Cd 1.481 3.155 8.274", "Cd 2.962 7.196 10.578", "Cd 1.481 4.190 10.889", "Cd 0.000 1.874 12.904", "Cd 0.000 5.225 13.256", "Cd 1.481 2.910 15.235", "Cd 1.481 6.260 15.614", "Cd 0.000 3.945 17.569", "Cd 0.000 7.295 17.959", "Cd 1.481 4.980 19.906", "Cd 1.481 8.330 20.298"]}}, "free_path": {"highest_energy_mJ_per_m2": {"r2SCAN": 276, "PBEsol": 312, "RPBE": 152, "LDA": 332}, "agreement": "The methods agree on the sign. They span 180, or 67% of their mean size.", "its_share_of_the_vector": 0.5, "curve_r2SCAN": {"share_of_the_vector": [0.1, 0.2, 0.3, 0.4, 0.5, 0.6, 0.7, 0.8, 0.9], "energy_mJ_per_m2": [48.2, 140, 225, 266, 276, 266, 225, 140, 48.2], "restoring_stress_GPa": [2.78, 3.13, 1.9, 0.71, 0.0, -0.71, -1.9, -3.13, -2.78], "expansion_along_the_normal_ang": [0.07, 0.1, 0.17, 0.24, 0.26, 0.24, 0.17, 0.1, 0.07], "move_to_the_side_ang": [0.13, -0.04, 0.08, 0.18, 0.22, 0.18, 0.08, -0.04, 0.13], "shortest_distance_across_the_plane_ang": ["Cd–Cd 2.86", "Cd–Cd 2.85", "Cd–Cd 2.86", "Cd–Cd 2.88", "Cd–Cd 2.89", "Cd–Cd 2.88", "Cd–Cd 2.86", "Cd–Cd 2.85", "Cd–Cd 2.86"]}, "at_the_highest_point_r2SCAN": {"on_the_coarser_mesh_mJ_per_m2": 214, "nearest_inequivalent_atoms": [{"element": "Cd", "height_ang": -3.77, "neighbours_ang": "2 Cd at 2.962, 2 Cd at 2.983, 2 Cd at 2.988, 1 Cd at 3.296, 2 Cd at 3.401, 2 Cd at 3.417, 1 Cd at 3.474", "bader_charge_e": 0.01}, {"element": "Cd", "height_ang": -3.52, "neighbours_ang": "2 Cd at 2.905, 2 Cd at 2.930, 2 Cd at 2.962, 1 Cd at 3.296, 1 Cd at 3.306, 2 Cd at 3.417", "bader_charge_e": 0.0}, {"element": "Cd", "height_ang": -1.28, "neighbours_ang": "1 Cd at 2.888, 2 Cd at 2.962, 2 Cd at 2.983, 2 Cd at 3.285, 2 Cd at 3.336, 1 Cd at 3.372", "bader_charge_e": 0.02}, {"element": "Cd", "height_ang": -1.15, "neighbours_ang": "1 Cd at 2.888, 2 Cd at 2.905, 1 Cd at 2.930, 2 Cd at 2.962, 2 Cd at 3.336, 1 Cd at 3.372, 1 Cd at 3.474", "bader_charge_e": -0.02}], "cell_ang": [[2.962, 0.0, 0.0], [1.481, 6.356, 0.0], [0.0, -3.613, 21.378]], "atoms_ang": ["Cd 1.481 3.371 0.860", "Cd 2.962 0.315 1.214", "Cd 2.962 4.372 3.228", "Cd 1.481 1.333 3.538", "Cd 1.481 5.426 5.600", "Cd 2.962 2.356 5.849", "Cd 1.481 -0.224 8.091", "Cd 1.481 3.145 8.220", "Cd 1.481 1.334 10.523", "Cd 1.481 4.703 10.653", "Cd 2.962 2.121 12.895", "Cd 1.481 -0.947 13.144", "Cd 1.481 3.147 15.205", "Cd 2.962 0.105 15.517", "Cd 1.481 -2.194 17.530", "Cd 1.481 1.107 17.884", "Cd 2.962 -1.235 19.889", "Cd 2.962 2.100 20.233"]}}, "perfect_crystal_r2SCAN": {"space_group": "P6_3/mmc (194)", "unstrained_cell_to_which_the_indices_refer": {"a_ang": 2.962, "b_ang": 2.962, "c_ang": 5.816, "alpha": 90.0, "beta": 90.0, "gamma": 120.0}, "bulk_modulus_at_fixed_shape_and_sites_GPa": 57, "atoms": [{"element": "Cd", "neighbours_ang": "6 Cd at 2.962, 6 Cd at 3.373", "bader_charge_e": 0.0}]}, "run_times": ["r²SCAN relaxation of the perfect crystal, in the DFT code (2 atoms): 18 s on 8 vCPUs (AMD EPYC).", "a search of paths of slip on the learned potential PET-MAD (12 atoms): 21 s on 16 vCPUs (AMD EPYC).", "r²SCAN single points of the perfect crystal, in the DFT code (18 atoms): 269 s on 8 vCPUs (Intel Xeon).", "r²SCAN relaxations and single points along a slip, in the DFT code, 3 runs (18 atoms): 451 to 2,132 s each on 16 vCPUs (AMD EPYC, Intel Xeon).", "PBEsol search for the perfect crystal's volume, in the DFT code (2 atoms): 16 s on 8 vCPUs (Intel Xeon).", "PBEsol single points on r²SCAN's structures, in the DFT code (18 atoms): 140 s on 16 vCPUs (AMD EPYC).", "RPBE search for the perfect crystal's volume, in the DFT code (2 atoms): 25 s on 8 vCPUs (Intel Xeon).", "RPBE single points on r²SCAN's structures, in the DFT code (18 atoms): 199 s on 16 vCPUs (Intel Xeon).", "LDA search for the perfect crystal's volume, in the DFT code (2 atoms): 17 s on 8 vCPUs (Intel Xeon).", "LDA single points on r²SCAN's structures, in the DFT code (18 atoms): 227 s on 16 vCPUs (Intel Xeon)."]}